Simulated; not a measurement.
{"material": "Cmcm BaZnOS(010) on Amm2 BaTiO₃(100)", "family": "junctions of semiconductors and insulators", "design": {"substrate": "BaTiO3 Amm2", "film": "BaZnOS", "fit": 1}, "method": "One abrupt interface between two stoichiometric slabs in vacuum, at 0 K, with the film strained to the substrate. Indices are on the axes of each space group's standard setting. Each crystal was relaxed beforehand in r²SCAN+rVV10 in VASP. The learned potential PET-MAD ranked its faces and endings, and with D3 chose the arrangement, and but for magnetic metals and some other magnets set the film's thinning and inner displacements and each slab's far face, which DFT holds as they are. r²SCAN+rVV10 in our DFT code (PAW, 480 eV, dipole correction) relaxed up to 6 Å on each side of the interface, and the same atoms of each slab alone, for up to three pairs of endings. The values are those of the pair with the highest work of separation less the cost of its two cuts, which is the potential's less what the bare slabs gain in DFT. Band edges are those of the unstrained bulk crystals in HSE06, plus any spin–orbit shift from r²SCAN in VASP, lined up by the atoms' potentials in each slab's middle, and followed to the interface along any field there.", "check_against_measurements": {"summary": "The valence offsets were compared with published measurements on 103 pairs, whatever face was measured, and the conduction offsets on 40, many of them derived from measured gaps. They were 0.91 and 0.93 eV off (root mean square). Half of the valence offsets were within 0.38 eV, but 19 missed by over 1 eV, and the worst by 3.9 eV. Sorted afterwards, those with a face that is said to be made neutral by a partly filled plane, or with a warning of a field, did no better than predicting no change, and those with a gap of over 6 eV were about 1.2 eV off. The work and the dipole are unchecked. About a fifth of the library was added after this comparison: most of its magnets, ordered alloys and semimetals, every crystal of over 24 atoms, and those with Pr, Nd or a noble gas.", "properties": {"valence offset": {"bar": "missed, with a mean error in a change of 0.92 eV, against a bar of 0.35 and 1.76 for predicting no change", "least_change_taken_as_resolved": "0.95 eV"}, "conduction offset": {"bar": "missed, with a mean error in a change of 0.70 eV, against a bar of 0.35 and 1.42 for predicting no change", "least_change_taken_as_resolved": "0.95 eV"}}}, "known_limit": "Our DFT code often warns that a k-mesh, which is shifted off Γ, lacks the crystal's symmetry. For 107 bulk crystals with that warning, the HSE06 gaps were within 0.1 eV of VASP's. Its effect on the slabs is untested.", "warnings": ["Nothing tests how far the two crystals would react in time, or whether this interface could be grown. Other faces, endings or oxygen contents can give very different values."], "caution": "Some of these results are doubtful; see the notes after them.", "substrate": {"formula": "BaTiO3", "space_group": "Amm2", "lattice_lengths_A": [3.972, 5.668, 5.683], "face": "(100)", "cells_in_the_ending": 1, "outer_planes_before_relaxing": "TiO₂, BaO at 2.0 Å", "on_the_relaxed_bare_face": "each element's outermost atom lies at a depth of 0.0 Å for O, 0.1 Å for Ti and 1.9 Å for Ba", "hse06_gap_eV": 3.52, "r2scan_rvv10_gap_without_spin_orbit_coupling_eV": 2.44, "spin_orbit_coupling_included": true, "bare_ionisation_energy_eV": 7.51, "bare_electron_affinity_eV": 3.99}, "film": {"formula": "BaZnOS", "space_group": "Cmcm", "lattice_lengths_A": [3.932, 12.838, 6.094], "face": "(010)", "cells_in_the_ending": 1, "outer_planes_before_relaxing": "S, BaZn at 1.2 Å, O₂ at 2.5 Å", "on_the_relaxed_bare_face": "each element's outermost atom lies at a depth of 0.0 Å for S, 1.1 Å for Zn, 1.2 Å for Ba and 2.4 Å for O", "note": "The lattice lengths are the unstrained crystal's, and the bare levels the strained film's.", "hse06_gap_eV": 3.38, "r2scan_rvv10_gap_without_spin_orbit_coupling_eV": 2.62, "spin_orbit_coupling_included": true, "bare_ionisation_energy_eV": 6.26, "bare_electron_affinity_eV": 2.88}, "fit": "2 cells of BaZnOS(010) on 3 of BaTiO₃(100), with [100] along [011], in 48.3 Å² and 123 atoms; the film is strained by +2.1% and −1.2% in the plane and −0.6% along its normal", "values": {"valence_offset_eV": 0.86, "conduction_offset_eV": 0.73, "work_of_separation_J_per_m2": 0.62, "shortest_distance_across_A": 2.6, "interface_dipole_eV": -0.38, "alignment": "staggered (type II), with the lower conduction edge in BaTiO₃ and the higher valence edge in BaZnOS"}, "standard_errors": {}, "definitions": {"valence_offset_eV": "The film's valence edge less the substrate's.", "conduction_offset_eV": "The film's conduction edge less the substrate's.", "work_of_separation_J_per_m2": "The energy to part the interface into two relaxed slabs, with the film still strained.", "shortest_distance_across_A": "The shortest distance between an atom of the substrate and one of the film.", "interface_dipole_eV": "How far joining raises the film's levels against the substrate's, from where a common vacuum level puts them."}, "search": ["the learned potential PET-MAD, with D3's dispersion, relaxed 32 placings of 2 pairs of endings, and has a work of separation of 0.68 J/m² for this one", "BaTiO₃ ends, before relaxing and in one cell of its face, in TiO₂, BaO at 2.0 Å", "BaZnOS ends, before relaxing and in one cell of its face, in S, BaZn at 1.2 Å, O₂ at 2.5 Å"], "other_endings": ["in the same DFT with BaTiO₃ ending in BaO, TiO₂ at 2.0 Å, which ranks 0.36 J/m² behind: valence offset −1.73 eV, conduction offset −1.87 eV, dipole +0.61 eV and work of separation 0.26 J/m², with a bare ionisation energy of 3.91 eV for BaTiO₃ and S–O nearest across (its joined cell's furthest atom, of O, moved 0.15 Å)"], "bonding": "shortest distance across 2.60 Å (S–Ti, the film's atom first); contacts within 1.17 times their covalent radii and 0.7 Å of both atoms' shortest: S–Ti 4.1 per nm² at 2.60–2.63 Å, Ba–O 2.1 per nm² at 2.91 Å, Ba–Ti 2.1 per nm² at 3.73 Å", "structure": {"cell_A": [[4.013, 0.0, 0.0], [0.032, 12.04, 0.0], [0.0, 0.0, 51.2]], "symbols": "Ba O Ti O O Ba O Ti O O Ba O Ti O O Ba O Ti O O Ba O Ti O O Ba O Ti O O Ba O Ti O O Ba O Ti O O Ba O Ti O O Ba O Ti O O Ba O Ti O O Ba O Ti O O Ba O Ti O O Ba O Ti O O Ba O Ti O O S Ba Zn O O Zn Ba S S Ba Zn O O Zn Ba S S Ba Zn O O Zn Ba S S Ba Zn O O Zn Ba S S Ba Zn O O Zn Ba S S Ba Zn O O Zn Ba S", "substrate_atoms": 75, "positions_from_the_learned_potential_A": [[0.04, 12.04, 6.78], [2.07, 2.06, 6.73], [1.98, 1.97, 8.62], [2.05, 0.07, 8.64], [0.07, 2.05, 8.64], [0.01, 0.0, 10.68], [2.07, 2.06, 10.67], [1.97, 1.97, 12.64], [2.06, 0.08, 12.64], [0.09, 2.06, 12.64], [0.01, 0.01, 14.62], [2.07, 2.06, 14.62], [1.97, 1.97, 16.61], [2.06, 0.08, 16.61], [0.09, 2.06, 16.61], [0.01, 0.01, 18.59], [2.07, 2.06, 18.59], [1.95, 1.99, 20.58], [2.06, 0.13, 20.58], [0.11, 2.09, 20.61], [0.0, 0.03, 22.54], [2.09, 2.13, 22.62], [1.96, 1.8, 24.52], [2.07, 0.02, 24.35], [0.17, 2.03, 24.61], [0.02, 4.01, 6.78], [2.08, 6.08, 6.73], [1.99, 5.99, 8.62], [2.06, 4.08, 8.64], [0.08, 6.06, 8.64], [0.02, 4.02, 10.68], [2.08, 6.08, 10.67], [1.98, 5.98, 12.64], [2.07, 4.09, 12.64], [0.1, 6.07, 12.64], [0.02, 4.02, 14.62], [2.08, 6.08, 14.62], [1.98, 5.98, 16.61], [2.07, 4.09, 16.61], [0.1, 6.07, 16.61], [0.02, 4.02, 18.59], [2.08, 6.08, 18.59], [1.97, 5.93, 20.6], [2.08, 4.09, 20.59], [0.12, 6.06, 20.6], [0.02, 4.03, 22.77], [2.1, 6.01, 22.59], [1.96, 6.06, 24.57], [2.13, 4.27, 24.94], [0.17, 6.18, 24.57], [0.03, 8.02, 6.78], [2.09, 10.09, 6.73], [2.01, 10.0, 8.62], [2.07, 8.1, 8.64], [0.09, 10.07, 8.64], [0.03, 8.03, 10.68], [2.09, 10.09, 10.67], [1.99, 9.99, 12.64], [2.08, 8.11, 12.64], [0.11, 10.08, 12.64], [0.03, 8.03, 14.62], [2.09, 10.09, 14.62], [1.99, 9.99, 16.61], [2.08, 8.11, 16.61], [0.11, 10.08, 16.61], [0.03, 8.03, 18.59], [2.09, 10.09, 18.59], [1.97, 9.96, 20.51], [2.08, 8.12, 20.57], [0.11, 10.09, 20.55], [0.03, 7.99, 22.58], [2.07, 10.12, 22.49], [1.96, 9.99, 24.31], [2.1, 8.21, 24.36], [0.15, 10.12, 24.67], [2.26, 10.13, 44.47], [2.25, 7.12, 43.3], [0.25, 10.13, 43.33], [0.25, 8.6, 42.04], [0.25, 11.66, 42.03], [0.24, 7.12, 40.74], [2.26, 10.14, 40.71], [2.25, 7.12, 39.57], [0.25, 10.13, 38.13], [0.24, 7.12, 37.01], [2.26, 10.13, 36.93], [2.26, 8.62, 35.67], [2.26, 11.64, 35.66], [2.25, 7.12, 34.39], [0.25, 10.13, 34.31], [0.24, 7.12, 33.19], [2.26, 10.13, 31.76], [2.25, 7.09, 30.63], [0.25, 10.12, 30.59], [0.23, 8.64, 29.3], [0.25, 11.58, 29.27], [0.24, 7.1, 28.05], [2.28, 10.13, 27.99], [2.24, 7.11, 26.97], [2.24, 4.11, 44.47], [2.24, 1.1, 43.3], [0.23, 4.11, 43.33], [0.23, 2.58, 42.04], [0.23, 5.64, 42.03], [0.23, 1.1, 40.74], [2.25, 4.12, 40.71], [2.23, 1.1, 39.57], [0.24, 4.11, 38.13], [0.23, 1.1, 37.01], [2.24, 4.11, 36.93], [2.24, 2.6, 35.67], [2.24, 5.62, 35.66], [2.23, 1.1, 34.39], [0.24, 4.11, 34.31], [0.23, 1.1, 33.19], [2.24, 4.12, 31.79], [2.24, 1.14, 30.64], [0.24, 4.11, 30.57], [0.23, 2.6, 29.35], [0.23, 5.57, 29.28], [0.24, 1.11, 28.08], [2.25, 4.13, 27.8], [2.24, 1.14, 27.02]], "relaxed_positions_A": [[0.04, 12.04, 6.78], [2.07, 2.06, 6.73], [1.98, 1.97, 8.62], [2.05, 0.07, 8.64], [0.07, 2.05, 8.64], [0.01, 0.0, 10.68], [2.07, 2.06, 10.67], [1.97, 1.97, 12.64], [2.06, 0.08, 12.64], [0.09, 2.06, 12.64], [0.01, 0.01, 14.62], [2.07, 2.06, 14.62], [1.97, 1.97, 16.61], [2.06, 0.08, 16.61], [0.09, 2.06, 16.61], [0.01, 0.01, 18.59], [2.07, 2.06, 18.59], [1.96, 1.99, 20.58], [2.06, 0.12, 20.58], [0.11, 2.08, 20.6], [0.0, 0.03, 22.55], [2.1, 2.13, 22.62], [1.96, 1.81, 24.53], [2.07, 0.03, 24.35], [0.17, 2.02, 24.59], [0.02, 4.01, 6.78], [2.08, 6.08, 6.73], [1.99, 5.99, 8.62], [2.06, 4.08, 8.64], [0.08, 6.06, 8.64], [0.02, 4.02, 10.68], [2.08, 6.08, 10.67], [1.98, 5.98, 12.64], [2.07, 4.09, 12.64], [0.1, 6.07, 12.64], [0.02, 4.02, 14.62], [2.08, 6.08, 14.62], [1.98, 5.98, 16.61], [2.07, 4.09, 16.61], [0.1, 6.07, 16.61], [0.02, 4.02, 18.59], [2.08, 6.08, 18.59], [1.97, 5.93, 20.61], [2.08, 4.09, 20.58], [0.12, 6.05, 20.59], [0.03, 4.03, 22.77], [2.1, 6.01, 22.6], [1.96, 6.06, 24.58], [2.13, 4.26, 24.94], [0.17, 6.16, 24.56], [0.03, 8.02, 6.78], [2.09, 10.09, 6.73], [2.01, 10.0, 8.62], [2.07, 8.1, 8.64], [0.09, 10.07, 8.64], [0.03, 8.03, 10.68], [2.09, 10.09, 10.67], [1.99, 9.99, 12.64], [2.08, 8.11, 12.64], [0.11, 10.08, 12.64], [0.03, 8.03, 14.62], [2.09, 10.09, 14.62], [1.99, 9.99, 16.61], [2.08, 8.11, 16.61], [0.11, 10.08, 16.61], [0.03, 8.03, 18.59], [2.09, 10.09, 18.59], [1.97, 9.97, 20.52], [2.08, 8.12, 20.57], [0.11, 10.08, 20.55], [0.03, 7.99, 22.58], [2.06, 10.12, 22.49], [1.96, 9.99, 24.31], [2.11, 8.21, 24.35], [0.14, 10.12, 24.67], [2.25, 10.14, 44.5], [2.25, 7.12, 43.33], [0.24, 10.13, 43.36], [0.24, 8.6, 42.07], [0.24, 11.66, 42.06], [0.24, 7.12, 40.77], [2.26, 10.14, 40.74], [2.24, 7.13, 39.6], [0.25, 10.14, 38.15], [0.24, 7.12, 37.04], [2.25, 10.13, 36.96], [2.25, 8.63, 35.69], [2.25, 11.64, 35.68], [2.24, 7.12, 34.42], [0.25, 10.13, 34.33], [0.24, 7.13, 33.22], [2.25, 10.13, 31.77], [2.24, 7.08, 30.65], [0.25, 10.12, 30.61], [0.23, 8.65, 29.3], [0.25, 11.58, 29.28], [0.23, 7.1, 28.06], [2.27, 10.13, 28.02], [2.23, 7.1, 26.97], [2.23, 4.12, 44.5], [2.23, 1.1, 43.33], [0.23, 4.11, 43.36], [0.22, 2.58, 42.07], [0.23, 5.64, 42.06], [0.22, 1.1, 40.77], [2.24, 4.12, 40.74], [2.23, 1.11, 39.6], [0.23, 4.12, 38.15], [0.22, 1.1, 37.04], [2.24, 4.11, 36.96], [2.23, 2.61, 35.69], [2.24, 5.62, 35.68], [2.23, 1.1, 34.42], [0.23, 4.11, 34.33], [0.22, 1.11, 33.22], [2.24, 4.12, 31.8], [2.23, 1.14, 30.67], [0.23, 4.11, 30.59], [0.23, 2.61, 29.36], [0.23, 5.58, 29.31], [0.23, 1.12, 28.09], [2.25, 4.12, 27.85], [2.23, 1.14, 27.02]], "largest_force_eV_per_A": 0.01}, "notes_on_the_results": {"warnings": ["The crystals have begun to react or mix, and the values include that. These atoms have lost at least half of their shortest bonds to their own crystal, and are bonded to the other: 1 O of BaTiO₃ (from Ti to Ba)."]}, "run_times": ["structure search with the learned potential PET-MAD and D3 (123 atoms): 231 s on 16 vCPUs (Intel Xeon).", "r²SCAN+rVV10 potentials and edges of a bulk crystal in our DFT code, 2 runs (5 to 8 atoms): 7 to 17 s each on 16 vCPUs (Intel Xeon).", "HSE06 band edges of a bulk crystal in our DFT code, 2 runs (5 to 8 atoms): 10 to 19 s each on 16 vCPUs (AMD EPYC, Intel Xeon).", "r²SCAN+rVV10 relaxation of a slab in our DFT code, 5 runs (48 to 123 atoms): 67 to 626 s each on 16 vCPUs (Intel Xeon).", "r²SCAN+rVV10 single point of a slab in our DFT code, 5 runs (48 to 123 atoms): 22 to 148 s each on 16 vCPUs (Intel Xeon)."]}